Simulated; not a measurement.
{"formula": "Ti3Al4C6", "space_group": "R-3m", "property": "plasma frequency and Fermi velocity", "method": {"name": "r²SCAN", "program": "The DFT code and BoltzTraP2 26.3.1", "known_error": "In our tests on 28 metals, its plasma frequencies missed the measured ones by 13% in the median and were mostly too high, most of all in the magnets Fe and FeSn, at 1.7 and 2.6 times the measured."}, "notes": ["BoltzTraP2 interpolated the bands from 400 irreducible k-points. The sums over the Fermi surface are at 300 K, without spin–orbit coupling. The plasma frequency is Drude's, unscreened. All electrons are taken to have one mean free path λ, which isn't calculated. Correlations that make electrons heavier are left out."], "values": {"plasma_frequency_eV": 2.8, "rms_fermi_velocity_1e5_m_per_s": 4.42, "resistivity_times_mean_free_path_1e-16_ohm_m2": 30.2, "lowest_plasma_frequency_eV": 0.67, "highest_plasma_frequency_eV": 3.4, "resistivity_times_mean_free_path_along_best_axis_1e-16_ohm_m2": 20.6, "resistivity_times_mean_free_path_along_worst_axis_1e-16_ohm_m2": 482}, "structure": {"cell": {"a": 3.214, "c": 47.064}, "sites": [["Ti", "3a", 0, 0, 0], ["Ti", "6c", 0, 0, 0.385], ["Al", "6c", 0, 0, 0.1469], ["Al", "6c", 0, 0, 0.2351], ["C", "6c", 0, 0, 0.0789], ["C", "6c", 0, 0, 0.1939], ["C", "6c", 0, 0, 0.3073]], "relaxed_in": "r²SCAN", "starting_structure": "a guess, made by putting other elements into another crystal's structure, and relaxing or resizing it with learned potentials"}, "ground_state": {"method": "r²SCAN", "program": "dft", "energy_above_hull_meV_per_atom": 75, "magnetic_order": "none"}, "notes_on_the_results": {"notes": ["The plasma frequency is 3.40 eV in the ab plane and 0.67 along c, with a root mean square of 2.80. On their own k-mesh, these sums have 0.17 states per eV and atom at the Fermi level.", "The resistivity times λ is 20.6 × 10⁻¹⁶ Ω m² in the ab plane and 482 along c, with a harmonic mean of 30.2."]}, "run_times": {"this_property": ["r²SCAN single point with band energies (13 atoms, 361 k-points, bands at 56 k-points): 13 s on 4 vCPUs (AMD EPYC).", "r²SCAN single point with band energies, 4 runs (13 atoms, 361 k-points): from 9 s (bands at 165 k-points) to 13 s (bands at 320 k-points) on 16 vCPUs (AMD EPYC), summing to 42 s.", "BoltzTraP2, band interpolation and Boltzmann transport, 3 runs (13 atoms, 6 bands): from 4 s (56 irreducible k-points) to 4 s (400 irreducible k-points) on 4 vCPUs (Intel Xeon), summing to 12 s.", "Together these used 13 vCPU-minutes."]}}